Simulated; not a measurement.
{"property": "nucleation of a metal on a surface: a small cluster, flat against heaped", "metal": "Zn", "atoms": 4, "substrate": "Mo(110), with half a layer of O in threefold hollows (2×1)", "series": ["Zn clusters on Mo(110), with half a layer of O in threefold hollows (2×1), by the number of atoms", "Clusters of 4 atoms on Mo(110), with half a layer of O in threefold hollows (2×1), by the metal", "Clusters of 4 Zn atoms, by the substrate"], "slab": "The slab was cut from the bulk crystal, with 4 atomic layers. The lowest 2 are held at the bulk's places. Its cell has 72 atoms. The pattern of O is borrowed from W(110).", "method": "Plane-wave PAW DFT, with a dipole correction, a 3×3 k-mesh and 0.15 eV of Gaussian smearing, from which the energies are extrapolated to none. r²SCAN+rVV10 (cutoff 570 eV) chose the structures. RPBE (510 eV) and PBEsol (510 eV) relaxed those again wherever they give a value, with no wider search. All are on r²SCAN+rVV10's lattice. In the DFT code each final energy had a search for lower electronic states with collinear spins, which doesn't try every magnetic order. There is no spin–orbit, zero-point or thermal term, and no vibrations were calculated. The free atom is in each method's lowest state, which needn't be the real atom's.", "search": "The learned potentials PET-MAD-S v1.6.0 and PET-OMat-S v1.0.0 (with D3) and a third one relaxed 450 random, grown and altered starts, and any that split or came within 4.3 Å of its periodic image was dropped. r²SCAN+rVV10 at 450 eV on a 2×2 k-mesh shifted off Γ began to relax 26 of their low structures, and went on with 8, of which 4 had the full settings. A potential also chose some of the relaxations' steps, but every structure here ends on DFT's own forces (at most 0.06 eV/Å, or 0.08 in the other relaxed methods).", "definitions": "A cluster is heaped if an atom sits on top of others, or stands over 1.2 Å above one and clearly further from the slab, so an upright one counts. Any other is called flat, and can be tilted, puckered or even three-dimensional. Either may be a saddle. One under which a bond of the slab has parted counts apart, as reacted. Reactions, alloying and defects weren't searched for. But for their difference, the energies are of the lower of flat and heaped, and a positive binding is a gain.", "known_errors": "This method missed our own marks against measurements. In r²SCAN+rVV10, dimers' binding on metals had a median error of 47% (0.09 eV; always guessing the measured median gives 34%), too strong in 6 of 14, with the right sign in 10 of 11 changes over 0.1 eV. Lone atoms' binding, nearly all on metals, had a median error of 26% (0.53 eV; always guessing the measured median gives 15%), too strong in 21 of 26, with the right sign in 48 of 62 changes over 0.1 eV. Whether the flat cluster of six is the lower gave the observed wetting in 50 of 59 pairs, and wrongly said 'wets' in 9 and 'does not wet' in 0, while guessing that metals alone are wetted gets 50. No nitride, silica or passivated face was among these. A search of twice the effort from another seed, on 25 random pairs of this sort, ended over 0.1 eV lower for 8 of 129 structures and as much higher for 1 (by at most 1.2 eV, or 11% of that one's binding against free atoms). It found 6 forms that the first hadn't, and missed 3. With a denser mesh (and a metal one layer thicker) or a wider sheet, the binding per atom of 12 clusters of four against free atoms moved by at most 0.09 eV (2%). Heaped less flat moved by at most 0.11 eV (10% of its mean size), but for one case whose new search missed the lowest heap, by 2.0 eV.", "doubts": ["Some of these results are doubtful; see the notes after them."], "note": "Its flat form's atoms differ in height by 0.9 Å, so that form isn't a level layer.", "energies_eV": {"heaped less flat, for the whole cluster (positive if flat is lower)": {"r²SCAN+rVV10": 0.18, "RPBE": 0.1, "PBEsol": 0.29}, "binding per atom, against lone adatoms": {"r²SCAN+rVV10": 0.2, "RPBE": 0.11, "PBEsol": 0.15}, "binding of the last atom, against a lone adatom": {"r²SCAN+rVV10": -0.01, "RPBE": -0.06, "PBEsol": -0.13}, "energy per atom over the bulk metal": {"r²SCAN+rVV10": 0.39, "RPBE": 0.28, "PBEsol": 0.39}, "binding per atom, against free atoms": {"r²SCAN+rVV10": 1.29, "RPBE": 0.46, "PBEsol": 1.19}, "binding against two clusters, of 2 and 2 atoms": {"r²SCAN+rVV10": 0.03, "RPBE": 0.0, "PBEsol": -0.12}}, "agreement_on_the_sign": {"heaped less flat, for the whole cluster (positive if flat is lower)": "all 3 methods agree", "binding per atom, against lone adatoms": "all 3 methods agree"}, "reacted_over_the_lowest_intact_in_r²SCAN+rVV10_eV": -0.6, "structures_in_r²SCAN+rVV10": {"surface_cell_ang": [[10.89, 0.0], [-3.63, 10.27]], "flat": {"shape": "three-dimensional", "raised_atoms": 0, "distances_between_neighbours_ang": [2.51, 2.55, 2.7, 2.86], "each_atom's_nearest_in_the_slab_ang": ["O 2.25, O 2.31", "O 2.47, Mo 2.68, Mo 2.80", "Mo 2.77, Mo 2.80, Mo 2.86, O 2.93, O 2.95, O 3.11", "O 2.36"], "heights_over_the_clean_slab's_highest_atom_but_H_ang": [1.89, 1.01, 1.1, 1.06], "largest_move_of_a_slab_atom_but_H_ang": 0.16, "bader_charge_e": 0.69, "atoms'_Hirshfeld_moments_muB": [0.0, 0.0, 0.0, 0.0], "moment_of_the_cell_muB": 0.0, "work_function_eV": 4.62, "binding_within_the_cluster_lifted_off_and_frozen_eV": 0.6, "binding_of_that_frozen_cluster_to_the_slab_eV": 4.57, "distance_to_its_periodic_image_ang": 6.1, "atoms_from_its_middle_ang": ["Zn -0.60 0.02 0.63", "Zn 1.32 1.71 -0.26", "Zn -2.76 -0.99 -0.17", "Zn 2.04 -0.74 -0.20"], "nearest_slab_atoms_ang": ["O -0.92 1.29 -1.20", "O -0.03 -1.29 -1.19", "Mo 2.13 3.07 -2.41", "Mo 3.02 0.54 -2.39", "Mo 1.33 -2.21 -2.39", "Mo -2.44 0.52 -2.46", "Mo -1.53 -2.07 -2.44", "Mo 0.36 0.34 -2.50", "Mo -4.12 -2.20 -2.37", "O -5.50 -1.25 -1.20", "Mo -0.45 2.96 -2.36", "Mo 3.92 -2.06 -2.36", "O 3.59 3.91 -1.24", "O 4.54 1.34 -1.23"]}, "heaped": {"shape": "planar", "raised_atoms": 1, "distances_between_neighbours_ang": [2.4, 2.41, 2.42], "each_atom's_nearest_in_the_slab_ang": ["O 2.06", "O 2.07", "O 2.62", "Mo 2.74, Mo 2.74, Mo 2.78, O 2.86"], "heights_over_the_clean_slab's_highest_atom_but_H_ang": [1.78, 0.96, 2.39, 1.05], "largest_move_of_a_slab_atom_but_H_ang": 0.26, "bader_charge_e": 0.89, "atoms'_Hirshfeld_moments_muB": [0.0, 0.0, 0.0, 0.0], "moment_of_the_cell_muB": 0.0, "work_function_eV": 4.38, "binding_within_the_cluster_lifted_off_and_frozen_eV": 0.01, "binding_of_that_frozen_cluster_to_the_slab_eV": 4.97, "distance_to_its_periodic_image_ang": 4.8, "atoms_from_its_middle_ang": ["Zn -1.09 0.76 0.24", "Zn -3.09 -0.28 -0.59", "Zn 1.15 0.10 0.84", "Zn 3.03 -0.58 -0.49"], "nearest_slab_atoms_ang": ["O -0.48 1.77 -1.45", "O -4.93 -0.81 -1.38", "O 0.36 -0.83 -1.48", "Mo -2.02 0.94 -2.72", "Mo -3.72 -1.79 -2.71", "Mo 4.36 -1.58 -2.67", "Mo 3.46 0.94 -2.73", "Mo 1.75 -1.76 -2.66", "Mo -4.62 0.83 -2.70", "Mo -1.11 -1.62 -2.68", "O 4.92 1.77 -1.53", "Mo 0.86 0.82 -2.68"]}, "reacted": {"shape": "planar", "distances_between_neighbours_ang": [2.49, 2.64, 2.66, 2.68, 3.04], "each_atom's_nearest_in_the_slab_ang": ["Mo 2.60, O 2.64, Mo 2.79, Mo 2.95", "O 2.33, Mo 2.57", "Mo 2.55, Mo 2.75, Mo 2.87", "Mo 2.65, Mo 2.68, Mo 2.88"], "heights_over_the_clean_slab's_highest_atom_but_H_ang": [0.91, 0.88, 0.85, 0.92], "slab_bonds_parted": {"Mo–O": 8}, "largest_move_of_a_slab_atom_but_H_ang": 1.98, "bader_charge_e": 0.15, "atoms'_Hirshfeld_moments_muB": [0.0, 0.0, 0.0, 0.0], "moment_of_the_cell_muB": 0.0, "work_function_eV": 4.69, "distance_to_its_periodic_image_ang": 6.9, "atoms_from_its_middle_ang": ["Zn 1.14 -0.10 0.02", "Zn 0.46 2.47 -0.01", "Zn -0.26 -2.39 -0.04", "Zn -1.35 0.02 0.03"], "nearest_slab_atoms_ang": ["O 2.61 3.00 -0.76", "Mo 0.57 -1.32 -2.21", "Mo -0.37 1.26 -2.12", "O 3.60 0.39 -0.80", "Mo -2.15 -1.48 -1.99", "Mo -1.23 -4.01 -2.03", "Mo 1.44 3.89 -2.15", "Mo 2.33 1.34 -2.06", "Mo -3.05 1.15 -1.99", "Mo -1.27 3.85 -1.97", "Mo 1.37 -3.85 -2.09", "Mo 3.23 -1.22 -2.02", "O -4.46 0.32 -0.81", "O -3.63 -2.32 -0.81"]}}, "lone_adatom": {"binding_against_the_free_atom_eV": {"r²SCAN+rVV10": 1.09, "RPBE": 0.35, "PBEsol": 1.04}, "in_r²SCAN+rVV10": {"each_atom's_nearest_in_the_slab_ang": ["Mo 2.63, O 2.65, Mo 2.74, Mo 2.93"], "heights_over_the_clean_slab's_highest_atom_but_H_ang": [1.0], "largest_move_of_a_slab_atom_but_H_ang": 0.07, "bader_charge_e": 0.16, "atoms'_Hirshfeld_moments_muB": [0.0], "moment_of_the_cell_muB": 0.0, "work_function_eV": 4.83}}, "free_atom's_unpaired_electrons": {"r²SCAN+rVV10": 0.0, "RPBE": 0.0, "PBEsol": 0.0}, "bulk_metal_cohesive_energy_eV": {"r²SCAN+rVV10": 1.69, "RPBE": 0.74, "PBEsol": 1.58}, "clean_slab_in_r²SCAN+rVV10": {"work_function_eV": 5.16}, "other_runs": "Those of the lone adatom, the clean slab and the other references are in this pair's record of two atoms, and each smaller cluster's in its own.", "notes_on_the_results": {"doubts": ["With 4 Zn a learned potential gave a lower structure that came too near its periodic image, such as an endless chain, so a larger cell may hold a lower and longer shape.", "With 4 Zn a reacted structure lies lower in r²SCAN+rVV10, so the intact ones that the energies use are only metastable."]}, "run_times": ["relaxations with a learned potential, and not DFT, 5 runs (76 atoms): 1 to 19 s each on one shared H100.", "search for a cluster's structures on the learned potential PET-MAD-S v1.6.0 (76 atoms): 244 s on 8 vCPUs (Intel Xeon).", "search for a cluster's structures on the learned potential PET-OMat-S v1.0.0 (76 atoms): 735 s on 8 vCPUs (AMD EPYC).", "r²SCAN+rVV10 points of a first look at a cluster, in the DFT code, 10 runs (76 atoms): 10 to 17 s each on one H100.", "r²SCAN+rVV10 points of a first look at a cluster (first steps chosen on PET-OMat-S v1.0.0, corrected to them), in the DFT code, 10 runs (76 atoms): 16 to 28 s each on one H100.", "r²SCAN+rVV10 points of a first look at a cluster (first steps chosen on PET-MAD-S v1.6.0, corrected to them), in the DFT code, 6 runs (76 atoms): 18 to 21 s each on one H100.", "r²SCAN+rVV10 points that relax a cluster, in the DFT code, 3 runs (76 atoms): 9 to 10 s each on one H100.", "r²SCAN+rVV10 points that relax a cluster (first steps chosen on PET-MAD-S v1.6.0, corrected to them), in the DFT code (76 atoms): 27 s on one H100.", "r²SCAN+rVV10 points that relax a cluster (first steps chosen on PET-OMat-S v1.0.0, corrected to them), in the DFT code (76 atoms): 49 s on one H100.", "r²SCAN+rVV10 points that relax a cluster, with the search for lower states (first steps chosen on PET-MAD-S v1.6.0, corrected to them), in the DFT code (76 atoms): 50 s on one H100.", "r²SCAN+rVV10 points that relax a cluster, with the search for lower states, in the DFT code, 2 runs (76 atoms): 45 to 52 s each on one H100.", "r²SCAN+rVV10 points that relax a cluster, with the search for lower states (first steps chosen on PET-OMat-S v1.0.0, corrected to them), in the DFT code (76 atoms): 75 s on one H100.", "RPBE points that relax a cluster, with the search for lower states (first steps chosen on PET-MAD-S v1.6.0, corrected to them), in the DFT code (76 atoms): 59 s on one H100.", "PBEsol points that relax a cluster, with the search for lower states (first steps chosen on PET-MAD-S v1.6.0, corrected to them), in the DFT code (76 atoms): 34 s on one H100.", "r²SCAN+rVV10 single points of a cluster lifted off its slab, with the search for lower states, in the DFT code, 2 runs (4 atoms): 11 to 16 s each on one H100.", "RPBE points that relax a cluster, with the search for lower states, in the DFT code (76 atoms): 31 s on one H100.", "PBEsol points that relax a cluster, with the search for lower states, in the DFT code (76 atoms): 40 s on one H100."]}